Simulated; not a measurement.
{"series": "Wet etching by HO₂⁻, as an oxidant, with 3 further water molecules: Si(SiH₃)–H, with H or F on the centre", "what_changes": "the number of F groups on the centre", "about": "These values are gathered from the members' own records, and the series may have further members that aren't given here. A pair of members is compared in the methods that have both. The methods disagree on it if two put it in opposite orders, each by more than any stated margin, and it's otherwise too close to tell if one is within that margin. Signs are counted likewise. A percentage is null where the mean size is within the margin. Agreement between methods doesn't show that they're right.", "quantities": [{"quantity": "the free-energy barrier at 25 °C, in kJ/mol, as the largest rise from the separate reactants, their complex or an intermediate", "methods_and_checks": ["Each cluster is a free molecule, whose name gives the bond that breaks after a dash, or as atoms 1 and 2 of its SMILES, and one step's rate isn't a film's etch rate. The functionals' values are def2-TZVPD single points by PySCF 2.15.1, in SMD water unless another continuum is named, on B3LYP-D4's structures, which a learned potential proposed, and with B3LYP-D4's vibrations. Any CCSD(T) is Psi4 1.11's DLPNO, with MP2's correction to the basis limit and ωB97M-V's solvation. The separate reactants are the cluster alone, and the etchant with its waters, each at 1 mol/L but for water, which is pure. Every method's barrier is along the path whose top is the lowest found by ωB97M-V, though it may start from a minimum beside that path, and every method's highest free energy is on that same path, which needn't be the lowest by the other methods. These calculations missed their check against measurements. ωB97M-V's barriers are 13 kJ/mol (17%) off on average for molecules in water, and order 49 of 53 clearly different pairs rightly, but its differences are about as far off as the measured ones are large. Against films' etch rates it's 27 kJ/mol (30%) off for Si, Ge and their compounds, and 44 (54%) too low for metals' oxides. It orders only 24 of 35 clear pairs of films rightly, and wrongly makes nitride faster than silica in dilute HF, and Ge slower than Si in H₂O₂.", "In our oxidations by peroxides, ωB97M-V is on average 14 kJ/mol (about 12% of the barrier) above CCSD(T) at 100 highest saddles whose O–O is over 1.7 Å, by up to 49, but on average level with it at 292 shorter ones. So a barrier with a long O–O is probably too high, and its choice between two mechanisms with unlike O–O lengths is unreliable.", "The products' complex is the lowest oxidised form that was found, which may lie further steps beyond the last saddle."], "members": [{"member": "SiH₂(SiH₃)–H", "note": "Oxidation in several steps.", "ωB97M-V": 97.9, "PBE0-D3(BJ)": 81.6, "r²SCAN-D4": 50.5, "LC-ωPBE-D3(BJ)": 121.4, "CCSD(T)": 84.7, "ωB97M-V in C-PCM": 90.6}, {"member": "SiH(SiH₃)F–H", "note": "Oxidation in several steps.", "ωB97M-V": 72.3, "PBE0-D3(BJ)": 49.4, "r²SCAN-D4": 30.2, "LC-ωPBE-D3(BJ)": 90.4, "CCSD(T)": 49.3, "ωB97M-V in C-PCM": 78.1}, {"member": "Si(SiH₃)F₂–H", "note": "Oxidation in several steps.", "ωB97M-V": 74.0, "PBE0-D3(BJ)": 66.7, "r²SCAN-D4": 65.1, "LC-ωPBE-D3(BJ)": 93.1, "CCSD(T)": 62.2, "ωB97M-V in C-PCM": 78.2}], "agreement": {"margin": 4.0, "all methods": {"on_each_member's_sign": {"agree": 3, "disagree": 0}, "on_each_pair's_order": {"agree": 1, "disagree": 1, "too_close_to_tell": 1}}, "PBE0-D3(BJ) against ωB97M-V": {"on_each_member's_sign": {"agree": 3, "disagree": 0}, "on_each_pair's_order": {"agree": 2, "disagree": 0, "too_close_to_tell": 1}, "mean_difference": -15.5, "mean_absolute_difference_as_percent_of_the_mean_size": 19.0, "mean_absolute_difference_in_changes_between_members_as_percent_of_their_mean_size": 60.9}, "r²SCAN-D4 against ωB97M-V": {"on_each_member's_sign": {"agree": 3, "disagree": 0}, "on_each_pair's_order": {"agree": 1, "disagree": 1, "too_close_to_tell": 1}, "mean_difference": -32.8, "mean_absolute_difference_as_percent_of_the_mean_size": 40.3, "mean_absolute_difference_in_changes_between_members_as_percent_of_their_mean_size": 150.4}, "LC-ωPBE-D3(BJ) against ωB97M-V": {"on_each_member's_sign": {"agree": 3, "disagree": 0}, "on_each_pair's_order": {"agree": 2, "disagree": 0, "too_close_to_tell": 1}, "mean_difference": 20.2, "mean_absolute_difference_as_percent_of_the_mean_size": 24.9, "mean_absolute_difference_in_changes_between_members_as_percent_of_their_mean_size": 21.1}, "CCSD(T) against ωB97M-V": {"on_each_member's_sign": {"agree": 3, "disagree": 0}, "on_each_pair's_order": {"agree": 2, "disagree": 0, "too_close_to_tell": 1}, "mean_difference": -16.0, "mean_absolute_difference_as_percent_of_the_mean_size": 19.7, "mean_absolute_difference_in_changes_between_members_as_percent_of_their_mean_size": 43.7}, "ωB97M-V in C-PCM against ωB97M-V": {"on_each_member's_sign": {"agree": 3, "disagree": 0}, "on_each_pair's_order": {"agree": 2, "disagree": 0, "too_close_to_tell": 1}, "mean_difference": 0.9, "mean_absolute_difference_as_percent_of_the_mean_size": 7.1, "mean_absolute_difference_in_changes_between_members_as_percent_of_their_mean_size": 51.2}}}, {"quantity": "the path's highest free energy above the separate reactants at 25 °C, in kJ/mol", "methods_and_checks": ["Each cluster is a free molecule, whose name gives the bond that breaks after a dash, or as atoms 1 and 2 of its SMILES, and one step's rate isn't a film's etch rate. The functionals' values are def2-TZVPD single points by PySCF 2.15.1, in SMD water unless another continuum is named, on B3LYP-D4's structures, which a learned potential proposed, and with B3LYP-D4's vibrations. Any CCSD(T) is Psi4 1.11's DLPNO, with MP2's correction to the basis limit and ωB97M-V's solvation. The separate reactants are the cluster alone, and the etchant with its waters, each at 1 mol/L but for water, which is pure. Every method's barrier is along the path whose top is the lowest found by ωB97M-V, though it may start from a minimum beside that path, and every method's highest free energy is on that same path, which needn't be the lowest by the other methods. These calculations missed their check against measurements. ωB97M-V's barriers are 13 kJ/mol (17%) off on average for molecules in water, and order 49 of 53 clearly different pairs rightly, but its differences are about as far off as the measured ones are large. Against films' etch rates it's 27 kJ/mol (30%) off for Si, Ge and their compounds, and 44 (54%) too low for metals' oxides. It orders only 24 of 35 clear pairs of films rightly, and wrongly makes nitride faster than silica in dilute HF, and Ge slower than Si in H₂O₂.", "In our oxidations by peroxides, ωB97M-V is on average 14 kJ/mol (about 12% of the barrier) above CCSD(T) at 100 highest saddles whose O–O is over 1.7 Å, by up to 49, but on average level with it at 292 shorter ones. So a barrier with a long O–O is probably too high, and its choice between two mechanisms with unlike O–O lengths is unreliable.", "The products' complex is the lowest oxidised form that was found, which may lie further steps beyond the last saddle."], "members": [{"member": "SiH₂(SiH₃)–H", "ωB97M-V": 97.9, "PBE0-D3(BJ)": 81.6, "r²SCAN-D4": 50.5, "LC-ωPBE-D3(BJ)": 121.4, "CCSD(T)": 84.7, "ωB97M-V in C-PCM": 90.6}, {"member": "SiH(SiH₃)F–H", "ωB97M-V": 52.2, "PBE0-D3(BJ)": 36.0, "r²SCAN-D4": 30.2, "LC-ωPBE-D3(BJ)": 76.2, "CCSD(T)": 38.5, "ωB97M-V in C-PCM": 48.8}, {"member": "Si(SiH₃)F₂–H", "ωB97M-V": 36.1, "PBE0-D3(BJ)": 36.6, "r²SCAN-D4": 30.9, "LC-ωPBE-D3(BJ)": 59.7, "CCSD(T)": 39.2, "ωB97M-V in C-PCM": 31.8}], "agreement": {"margin": 4.0, "all methods": {"on_each_member's_sign": {"agree": 3, "disagree": 0}, "on_each_pair's_order": {"agree": 2, "disagree": 0, "too_close_to_tell": 1}}, "PBE0-D3(BJ) against ωB97M-V": {"on_each_member's_sign": {"agree": 3, "disagree": 0}, "on_each_pair's_order": {"agree": 2, "disagree": 0, "too_close_to_tell": 1}, "mean_difference": -10.7, "mean_absolute_difference_as_percent_of_the_mean_size": 17.7, "mean_absolute_difference_in_changes_between_members_as_percent_of_their_mean_size": 27.2}, "r²SCAN-D4 against ωB97M-V": {"on_each_member's_sign": {"agree": 3, "disagree": 0}, "on_each_pair's_order": {"agree": 2, "disagree": 0, "too_close_to_tell": 1}, "mean_difference": -24.9, "mean_absolute_difference_as_percent_of_the_mean_size": 40.1, "mean_absolute_difference_in_changes_between_members_as_percent_of_their_mean_size": 68.3}, "LC-ωPBE-D3(BJ) against ωB97M-V": {"on_each_member's_sign": {"agree": 3, "disagree": 0}, "on_each_pair's_order": {"agree": 3, "disagree": 0}, "mean_difference": 23.7, "mean_absolute_difference_as_percent_of_the_mean_size": 38.2, "mean_absolute_difference_in_changes_between_members_as_percent_of_their_mean_size": 0.8}, "CCSD(T) against ωB97M-V": {"on_each_member's_sign": {"agree": 3, "disagree": 0}, "on_each_pair's_order": {"agree": 2, "disagree": 0, "too_close_to_tell": 1}, "mean_difference": -7.93, "mean_absolute_difference_as_percent_of_the_mean_size": 16.1, "mean_absolute_difference_in_changes_between_members_as_percent_of_their_mean_size": 27.2}, "ωB97M-V in C-PCM against ωB97M-V": {"on_each_member's_sign": {"agree": 3, "disagree": 0}, "on_each_pair's_order": {"agree": 3, "disagree": 0}, "mean_difference": -5.0, "mean_absolute_difference_as_percent_of_the_mean_size": 8.1, "mean_absolute_difference_in_changes_between_members_as_percent_of_their_mean_size": 6.3}}}]}